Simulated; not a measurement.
{"material": "amorphous Si₆₃Ta₃₇ oxide", "family": "silicate, aluminate and oxynitride glasses", "design": {"Al": 0, "Mg": 0, "Sr": 0, "La": 0, "Y": 0, "Sc": 0, "Ta": 37, "Ti": 0, "nitrogen": 0}, "nominal_atomic_percent": {"Si": 19.78, "Ta": 11.62, "O": 68.6}, "method": "One small cell of this glass, which a learned potential quenched from the melt. r²SCAN in the DFT code relaxed the atoms without spin, in a cell whose volume the potential had set, and HSE06 was run on the result. A gap lies between a cell's highest filled and lowest empty levels at Γ, so tail and defect states count. The formation energy is from the elements' crystals and O₂ and N₂ molecules, with no correction. The quench is many orders of magnitude faster than any real melt's, and the glass has no hydrogen or pores, so a deposited film may be denser or lighter. This composition may crystallise or unmix when it is really melted.", "check_against_measurements": "None of these values has been checked against measurements.", "atoms_in_the_cell": {"O": 57, "Si": 16, "Ta": 10}, "shows_crystalline_order": false, "formation_energy_ev_per_atom": -2.906, "r2scan_gap_ev": 4.135, "hse06_gap_ev": 5.241, "relaxation": {"converged": true, "steps": 8, "energy_change_ev": -0.23, "largest_force_left_ev_per_angstrom": 0.042}, "structure_from_the_learned_potential": {"cubic_cell_side_angstrom": 10.945, "positions_angstrom": {"O": [[7.159, 8.5, 6.769], [0.197, 5.357, 0.548], [9.337, 7.708, 5.765], [0.174, 0.065, 8.875], [6.283, 0.686, 7.826], [5.862, 6.668, 8.307], [7.141, 10.559, 2.758], [5.499, 9.242, 8.575], [7.583, 6.678, 10.328], [9.146, 4.235, 4.25], [5.703, 3.351, 4.8], [0.255, 8.273, 4.051], [9.379, 9.882, 7.302], [5.302, 8.45, 3.707], [5.933, 9.779, 0.231], [3.9, 3.084, 10.501], [8.416, 5.147, 1.913], [1.543, 6.958, 2.271], [7.494, 2.908, 6.756], [2.213, 9.755, 7.83], [9.207, 1.574, 8.122], [3.878, 1.469, 6.216], [8.343, 10.561, 9.553], [5.558, 4.982, 1.895], [1.129, 0.852, 6.468], [3.055, 3.445, 4.167], [6.236, 4.667, 10.355], [0.487, 3.111, 4.715], [4.532, 5.953, 4.294], [1.143, 3.048, 10.631], [6.4, 0.742, 5.049], [2.292, 1.024, 1.363], [1.851, 9.575, 2.44], [6.765, 7.688, 1.785], [10.143, 4.117, 6.711], [0.881, 7.898, 6.524], [0.825, 7.83, 9.208], [2.517, 6.386, 10.853], [1.033, 5.135, 9.069], [8.43, 10.06, 4.931], [2.648, 1.281, 8.597], [2.838, 7.965, 4.341], [10.32, 2.822, 1.806], [4.852, 2.994, 7.852], [4.262, 10.508, 2.31], [0.176, 5.823, 5.025], [2.824, 7.061, 8.185], [7.254, 2.788, 1.512], [8.536, 1.583, 3.73], [2.376, 4.5, 1.771], [9.739, 3.819, 9.657], [2.39, 0.756, 3.939], [2.305, 3.264, 6.853], [4.707, 7.859, 6.237], [6.037, 1.424, 10.437], [4.468, 2.747, 1.973], [7.801, 4.954, 8.246]], "Si": [[1.656, 8.212, 3.269], [7.669, 0.306, 4.147], [8.542, 9.054, 6.189], [1.509, 0.276, 7.94], [2.718, 10.932, 2.554], [9.531, 0.034, 8.475], [5.753, 8.075, 7.467], [1.693, 8.244, 7.844], [1.634, 5.824, 1.171], [3.402, 2.349, 7.595], [0.208, 4.309, 10.217], [10.861, 7.385, 5.36], [1.826, 6.512, 9.381], [6.831, 5.764, 9.2], [4.372, 7.552, 4.674], [10.476, 4.35, 5.132]], "Ta": [[5.904, 1.979, 6.433], [6.444, 10.68, 9.502], [2.018, 2.139, 5.227], [8.933, 3.449, 7.908], [7.032, 5.991, 1.112], [2.601, 2.809, 0.841], [8.831, 3.188, 2.638], [5.84, 9.435, 2.119], [5.695, 3.011, 0.443], [4.649, 4.179, 3.575]]}}, "structure_relaxed_by_dft": {"cubic_cell_side_angstrom": 10.945, "positions_angstrom": {"O": [[7.18, 8.524, 6.77], [0.215, 5.36, 0.556], [9.369, 7.729, 5.778], [0.181, 0.088, 8.89], [6.312, 0.721, 7.83], [5.873, 6.691, 8.305], [7.174, 10.513, 2.772], [5.533, 9.269, 8.581], [7.611, 6.626, 10.323], [9.151, 4.269, 4.273], [5.712, 3.34, 4.708], [0.282, 8.261, 4.045], [9.406, 9.893, 7.322], [5.332, 8.473, 3.754], [6.0, 9.843, 0.255], [3.843, 3.104, 10.488], [8.367, 5.173, 1.917], [1.616, 6.907, 2.306], [7.514, 2.895, 6.658], [2.232, 9.745, 7.908], [9.229, 1.585, 8.09], [3.867, 1.499, 6.156], [8.334, 10.597, 9.55], [5.538, 4.908, 1.862], [1.173, 0.799, 6.469], [3.055, 3.408, 4.184], [6.143, 4.722, 10.382], [0.487, 3.116, 4.75], [4.538, 5.962, 4.297], [1.094, 3.035, 10.674], [6.383, 0.704, 5.054], [2.352, 0.955, 1.278], [1.876, 9.534, 2.404], [6.626, 7.657, 1.747], [10.131, 4.141, 6.736], [0.915, 7.932, 6.531], [0.805, 7.794, 9.212], [2.525, 6.391, 10.859], [1.063, 5.11, 9.082], [8.469, 10.088, 4.949], [2.667, 1.294, 8.567], [2.866, 7.986, 4.359], [10.259, 2.913, 1.885], [4.857, 2.992, 7.824], [4.279, 10.487, 2.338], [0.199, 5.836, 5.072], [2.814, 7.056, 8.209], [7.26, 2.817, 1.414], [8.492, 1.591, 3.693], [2.408, 4.467, 1.748], [9.737, 3.849, 9.624], [2.351, 0.762, 3.871], [2.267, 3.251, 6.837], [4.725, 7.871, 6.255], [5.973, 1.461, 10.394], [4.449, 2.699, 1.967], [7.716, 4.879, 8.257]], "Si": [[1.689, 8.193, 3.272], [7.667, 0.302, 4.161], [8.574, 9.073, 6.2], [1.528, 0.265, 7.962], [2.72, 10.909, 2.517], [9.546, 0.054, 8.481], [5.783, 8.096, 7.472], [1.69, 8.24, 7.884], [1.66, 5.804, 1.175], [3.403, 2.361, 7.55], [0.196, 4.318, 10.223], [10.89, 7.408, 5.372], [1.826, 6.501, 9.4], [6.807, 5.755, 9.215], [4.395, 7.551, 4.692], [10.483, 4.367, 5.149]], "Ta": [[5.917, 1.965, 6.427], [6.444, 10.704, 9.521], [2.002, 2.094, 5.234], [8.904, 3.445, 7.891], [6.975, 5.97, 1.097], [2.588, 2.773, 0.819], [8.762, 3.239, 2.677], [5.843, 9.428, 2.141], [5.663, 3.025, 0.47], [4.603, 4.178, 3.57]]}}, "run_times": ["a learned potential's quench at 7 K/ps in LAMMPS, 4 melts to a run, 4 runs (398 atoms): 2,493 to 5,348 s each on 4 vCPUs (AMD EPYC).", "a learned potential's quench of 6 small cells in LAMMPS (83 atoms): 309 s on 4 vCPUs (AMD EPYC).", "r²SCAN relaxation, 6 runs (76 to 83 atoms): 53 to 117 s each on 16 vCPUs (Intel Xeon).", "r²SCAN single point, 6 runs (76 to 83 atoms): 9 to 12 s each on 16 vCPUs (Intel Xeon).", "HSE06 single point, 6 runs (76 to 83 atoms): 22 to 29 s each on 16 vCPUs (Intel Xeon)."]}